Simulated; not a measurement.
{"formula": "Pt2ZrGa", "space_group": "P6_3/mmc", "property": "Bader charges", "method": {"name": "r²SCAN, with Bader's analysis of the density", "program": "our DFT code", "known_error": "In our tests on over 100 crystals, our DFT code's and VASP's mean charges of an element differed by 0.01 e in the median, and by about 0.3 e at most, in perchlorates, where our DFT code's match a calculation with all the electrons."}, "notes": ["A Bader charge is not an oxidation state: in a salt it's usually smaller, and in an alloy it also counts how the atoms share the space.", "Our own script averages the atoms' charges, and gives any maximum of the density on a bond between two like atoms of a non-metal or metalloid to those atoms.", "Electrons between the atoms, as in an electride, count as an atom's unless the density has a maximum there.", "The values leave out spin–orbit coupling."], "caution": "The crystal's structure or ground state is in some doubt; see the notes after the results.", "values": {"mean_charges_e": {"Pt": -1.26, "Zr": 1.91, "Ga": 0.6}, "mean_basin_volumes_Å3": {"Pt": 21.4, "Zr": 13.2, "Ga": 13.0}}, "structure": {"cell": {"a": 4.29, "c": 8.645}, "sites": [["Pt", "4f", "1/3", "2/3", 0.5878], ["Zr", "2c", "1/3", "2/3", 0.25], ["Ga", "2a", 0, 0, 0]], "relaxed_in": "r²SCAN", "starting_structure": "a guess, made by putting other elements into a known structure and scaling its cell"}, "ground_state": {"method": "r²SCAN", "program": "our DFT code", "energy_above_hull_meV_per_atom": 0, "magnetic_order": "none"}, "notes_on_the_results": {"notes": ["The remaining notes are on the crystal's structure and ground state.", "Learned potentials relaxed some other structures of this formula and put them higher, and DFT didn't calculate them, so one may still be lower."]}, "run_times": {"this_property": ["Our DFT code, r²SCAN single point with Bader charges (8 atoms, 864 k-points): 28 s on 4 vCPUs (Intel Xeon)."]}}